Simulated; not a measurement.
{"series": "Ordered monolayers: R = 12,12,12-trifluorododecyl; bare Ir(111); 3.93 molecules per nm²", "what_changes": "the head", "about": "These values are gathered from the members' own records, and the series may have further members that aren't given here. A pair of members is compared in the methods that have both. The methods disagree on it if two put it in opposite orders, each by more than any stated margin, and it's otherwise too close to tell if one is within that margin. Signs are counted likewise. A percentage is null where the mean size is within the margin. Agreement between methods doesn't show that they're right.", "quantities": [{"quantity": "the energy of the equation, per molecule, in eV", "methods_and_checks": ["Plane-wave PAW DFT in VASP 6.6.1, at 0 K with no vibrations. rev-vdW-DF2 relaxed the structures, and r²SCAN+rVV10, optB88-vdW and BEEF-vdW are single points on those. These calculations missed our marks against measured monolayers, as their changes of work function are off by 69 to 87%, mostly too negative, and their energies are unchecked. A second, harder search of 55 random layers found a packing over 0.1 eV lower for 3 of them, by up to 0.3 eV (16%). It moved their changes of work function, which depend strongly on the packing, by about 0.14 eV (12%) on average, and by up to 1.6 eV."], "members": [{"member": "R–COOH → RCOO* + ½ H₂", "rev-vdW-DF2": -1.74, "r²SCAN+rVV10": -1.94, "optB88-vdW": -2.23, "BEEF-vdW": -1.32}, {"member": "R–PO(OH)₂ → RPO₃H* + ½ H₂", "rev-vdW-DF2": -2.26, "r²SCAN+rVV10": -2.52, "optB88-vdW": -2.79, "BEEF-vdW": -1.63}, {"member": "R–SH → RS* + ½ H₂", "rev-vdW-DF2": -2.82, "r²SCAN+rVV10": -3.01, "optB88-vdW": -3.18, "BEEF-vdW": -2.22}], "agreement": {"margin": 0.1, "all methods": {"on_each_member's_sign": {"agree": 3, "disagree": 0}, "on_each_pair's_order": {"agree": 3, "disagree": 0}}, "r²SCAN+rVV10 against rev-vdW-DF2": {"on_each_member's_sign": {"agree": 3, "disagree": 0}, "on_each_pair's_order": {"agree": 3, "disagree": 0}, "mean_difference": -0.217, "mean_absolute_difference_as_percent_of_the_mean_size": 9.5, "mean_absolute_difference_in_changes_between_members_as_percent_of_their_mean_size": 6.5}, "optB88-vdW against rev-vdW-DF2": {"on_each_member's_sign": {"agree": 3, "disagree": 0}, "on_each_pair's_order": {"agree": 3, "disagree": 0}, "mean_difference": -0.46, "mean_absolute_difference_as_percent_of_the_mean_size": 20.2, "mean_absolute_difference_in_changes_between_members_as_percent_of_their_mean_size": 15.7}, "BEEF-vdW against rev-vdW-DF2": {"on_each_member's_sign": {"agree": 3, "disagree": 0}, "on_each_pair's_order": {"agree": 3, "disagree": 0}, "mean_difference": 0.55, "mean_absolute_difference_as_percent_of_the_mean_size": 24.2, "mean_absolute_difference_in_changes_between_members_as_percent_of_their_mean_size": 19.4}}}, {"quantity": "the change of work function, in eV", "methods_and_checks": ["Plane-wave PAW DFT in VASP 6.6.1, at 0 K with no vibrations. rev-vdW-DF2 relaxed the structures, and r²SCAN+rVV10, optB88-vdW and BEEF-vdW are single points on those. These calculations missed our marks against measured monolayers, as their changes of work function are off by 69 to 87%, mostly too negative, and their energies are unchecked. A second, harder search of 55 random layers found a packing over 0.1 eV lower for 3 of them, by up to 0.3 eV (16%). It moved their changes of work function, which depend strongly on the packing, by about 0.14 eV (12%) on average, and by up to 1.6 eV."], "members": [{"member": "R–COOH → RCOO* + ½ H₂", "rev-vdW-DF2": -0.81, "r²SCAN+rVV10": -0.81, "optB88-vdW": -0.75, "BEEF-vdW": -0.63}, {"member": "R–PO(OH)₂ → RPO₃H* + ½ H₂", "rev-vdW-DF2": -1.09, "r²SCAN+rVV10": -1.05, "optB88-vdW": -1.04, "BEEF-vdW": -0.92}, {"member": "R–SH → RS* + ½ H₂", "rev-vdW-DF2": -0.84, "r²SCAN+rVV10": -0.82, "optB88-vdW": -0.79, "BEEF-vdW": -0.68}], "agreement": {"margin": 0.3, "all methods": {"on_each_member's_sign": {"agree": 3, "disagree": 0}, "on_each_pair's_order": {"agree": 0, "disagree": 0, "too_close_to_tell": 3}}, "r²SCAN+rVV10 against rev-vdW-DF2": {"on_each_member's_sign": {"agree": 3, "disagree": 0}, "on_each_pair's_order": {"agree": 0, "disagree": 0, "too_close_to_tell": 3}, "mean_difference": 0.02, "mean_absolute_difference_as_percent_of_the_mean_size": 2.2, "mean_absolute_difference_in_changes_between_members_as_percent_of_their_mean_size": null}, "optB88-vdW against rev-vdW-DF2": {"on_each_member's_sign": {"agree": 3, "disagree": 0}, "on_each_pair's_order": {"agree": 0, "disagree": 0, "too_close_to_tell": 3}, "mean_difference": 0.0533, "mean_absolute_difference_as_percent_of_the_mean_size": 5.8, "mean_absolute_difference_in_changes_between_members_as_percent_of_their_mean_size": null}, "BEEF-vdW against rev-vdW-DF2": {"on_each_member's_sign": {"agree": 3, "disagree": 0}, "on_each_pair's_order": {"agree": 0, "disagree": 0, "too_close_to_tell": 3}, "mean_difference": 0.17, "mean_absolute_difference_as_percent_of_the_mean_size": 18.6, "mean_absolute_difference_in_changes_between_members_as_percent_of_their_mean_size": null}}}]}